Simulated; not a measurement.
{"formula": "AgW3O9F", "space_group": "Cc", "property": "orbital make-up of the electronic states", "method": {"name": "r²SCAN, with Löwdin's projections of the states", "program": "our DFT code", "known_error": "In our tests on 61 crystals, our DFT code and VASP agreed within 0.05 eV on a centre and 1 point on a share nine times in ten, but another choice of orbitals often changes a share by 10 to 60% of itself, and typically moves a centre by 0.1 eV, or by 0.3 for an early metal's d and 0.7 for a metal's p."}, "notes": ["Our DFT code projects the states on free atoms' orbitals, made orthogonal by Löwdin's method, and our own script averages over energy, so counts and shares are approximate.", "A shell's centre is the mean energy of the middle 80% of its filled states, over all its element's atoms, and its marks are the means around their 10% and 90% points. Its count includes its share of the bonds, so a formally empty shell has one too.", "What a shell has below the lowest energy that is counted, as in the 2s bands of N, O and F, is left out, so its count can be short.", "Energies are from the valence-band top, and states are counted down to −12 eV. A shell may have gaps between its marks, so its centre is a mean and needn't be a level. Weight in a distant band can pull a mark far out, and the centre too.", "The shares of the highest filled and the lowest empty state are means over any states that are degenerate with them. Those within 0.3 eV can differ, since a flatter band nearby can outweigh that state.", "The rest of the states lies in shells that aren't named, such as most elements' outer s, or in no orbital, as between the atoms. Most metals' empty p shells aren't projected on, so their neighbours' counts and shares take in part of that weight.", "These states are calculated without spin–orbit coupling, which would split W 5d.", "The remaining notes are on the crystal's structure and ground state.", "r²SCAN puts Cu's and Ag's filled d levels too high, so such a compound's gap is typically 0.8 to 1.5 eV too narrow, and can close.", "With spin–orbit coupling a gap in r²SCAN is usually too narrow, so it needn't be nearer the real one than the gap without."], "structure": {"cell": {"a": 7.431, "b": 12.732, "c": 8.757, "beta": 114.9}, "sites": [["Ag", "4a", 0, 0.1276, 0], ["W", "4a", -0.0014, 0.3717, 0.4805], ["W", "4a", 0.2426, 0.3797, 0.9789], ["W", "4a", 0.2476, 0.1246, 0.4821], ["O", "4a", 0.0186, 0.0859, 0.4951], ["O", "4a", 0.0284, 0.3377, 0.0135], ["O", "4a", 0.141, 0.3752, 0.7563], ["O", "4a", 0.1664, 0.1273, 0.2669], ["O", "4a", 0.2036, 0.4791, 0.5042], ["O", "4a", 0.2046, 0.269, 0.5126], ["O", "4a", 0.3412, 0.2324, 1.0019], ["O", "4a", 0.3505, 0.0178, 0.0125], ["O", "4a", 0.3969, 0.1248, 0.7598], ["F", "4a", 0.4037, 0.3759, 0.2272]], "relaxed_in": "r²SCAN", "starting_structure": "a guess, made by putting other elements into another crystal's structure, and relaxing or resizing it with learned potentials"}, "values": {"filled_shells": {"Ag 4d": {"electrons_per_atom": 9.8, "centre_eV": -1.14, "lower_mark_eV": -3.3, "upper_mark_eV": -0.3}, "W 5d": {"electrons_per_atom": 3.0, "centre_eV": -5.45, "lower_mark_eV": -7.3, "upper_mark_eV": -3.2}, "O 2p": {"electrons_per_atom": 4.8, "centre_eV": -3.82, "lower_mark_eV": -6.6, "upper_mark_eV": -1.7}, "F 2p": {"electrons_per_atom": 5.6, "centre_eV": -4.13, "lower_mark_eV": -6.4, "upper_mark_eV": -2.4}}, "shares_within_0.3_eV_of_the_valence_band_top_percent": {"Ag 4d": 70, "O 2p": 15, "W 5d": 5, "F 2p": 4, "the rest": 6}, "shares_within_0.3_eV_of_the_conduction_band_bottom_percent": {"W 5d": 69, "O 2p": 24, "Ag 4d": 1, "the rest": 5}, "shares_of_the_highest_filled_state_percent": {"Ag 4d": 68, "O 2p": 17, "F 2p": 5, "W 5d": 4, "the rest": 5}, "shares_of_the_lowest_empty_state_percent": {"W 5d": 70, "O 2p": 23, "Ag 4d": 1, "the rest": 5}}, "ground_state": {"method": "r²SCAN", "program": "our DFT code", "energy_above_hull_meV_per_atom": 8, "magnetic_order": "none"}, "run_times": {"this_property": ["Our DFT code, r²SCAN single point with density of states (28 atoms, 100 k-points, 700-point k-mesh for the density of states): 3.5 min on 16 vCPUs (AMD EPYC)."]}}